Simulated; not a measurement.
{"reaction": "Ir(EtCp)(cod) + Al(CH3)3 → Ir(CH3)(cod) + Al(EtCp)(CH3)2", "what": "Exchange of ligands in the gas: EtCp on Ir changes places with CH3 on the Al of Al(CH3)3.", "abbreviations": {"EtCp": "ethylcyclopentadienyl, C7H9", "cod": "1,5-cyclooctadiene, C8H12"}, "about": "One reaction of two uncharged molecules in the gas. The first is a precursor for atomic layer or chemical vapour deposition, a fragment of one or the product of its earlier exchanges, and the other a co-reactant, etchant, by-product or radical that it may meet. Such reactions run where doses overlap, and are only analogues of those on a surface. The reaction was listed by rule, so the same pair may react faster in another way, and its molecules may never have been made. Each is taken as a monomer, though some, such as BH3 and many of Al's, dimerise. Formulas show which atoms are joined, and no multiple bonds.", "method": {"program": "PySCF 2.15.1, in Gaussian basis sets with density fitting. Elements beyond Kr have scalar-relativistic core potentials, and lighter ones no relativity.", "search": "The learned potential OrbMol-v2 searched each molecule's shapes, conformers and spins. It sought the path from random guesses with the bonds half made, and by drawing the free molecules together, and followed each saddle down on both sides. Isomers of one complex are taken to interconvert freely.", "structures": "The lowest few forms of each molecule and the lowest path's saddles were relaxed in ωB97X-D3(BJ), in def2-TZVP with def2-SVP on C and H. So were that path's intermediates, and the reactants' complex and the deepest one where the potential binds them by over 34 kJ/mol, in one whole spin. That functional also gave the harmonic vibrations (by finite differences), the dipoles, the Mayer bond orders and the Hirshfeld charges, whose free atoms are spherical, spin-restricted Hartree–Fock ones.", "energies": "Single points on those structures in def2-TZVPD, with no counterpoise correction. ωB97M-V is the main method, and each molecule has the spin that is lowest in it. Open shells are unrestricted, and so is a singlet saddle, pair's complex or molecule with a partly filled d shell, where ωB97X-D3(BJ) finds that lower. Those states were tested for stability only in that functional, from which the others start. The d⁰ molecules of Cr, Ru and Os were tested too, unless a doubt says otherwise, but are taken as open shells only where all four functionals prefer that by 8 kJ/mol or more, since exact exchange favours it. Other singlet molecules are restricted and untested. r²SCAN has no exact exchange, and usually puts barriers too low. Spin–orbit coupling is left out, but for the levels of free O, OH and halogen atoms, which are from separate first-order PBE0 runs in our DFT code.", "thermal_terms": "Ideal gases at 1 bar, of rigid rotors with unscaled harmonic vibrations, each in one conformer. The entropy of modes under about 100 cm⁻¹ is damped by Grimme's formula. All the methods share these terms.", "rates": "Transition-state theory from the free reactants over each saddle, with Eckart's tunnelling. That is in series with their meeting, as hard spheres 5 Å across, and with the products' parting, by detailed balance with such a meeting (or for a single product, with its falling apart at kT/h). They're forward rates, in the limit of high pressure, with any complex in a steady state. An error of 10 kJ/mol changes one eightfold at 300 °C. The shared entropies' error can be tenfold too, and isn't in the spread."}, "known_errors": ["Against measurements on small molecules, ωB97M-V missed three of our five marks. Its reaction enthalpies are off by 7 kJ/mol on average (8%) in 27 cases with no transition metal, which passed, and by 20 (24%) in 14 with one, which missed. Its 16 rates of abstraction are off threefold on average, which passed. Its 12 other rates are off twentyfold, and their changes between like cases by 106%, which missed. The worst are its only two of transition metals: Ti(NMe2)4 with NH3 is ten million times too slow, for no known reason, and Fe(CO)4 with H2, which changes spin, 20,000 times too fast. Its 20 activation energies are off by 7 kJ/mol (42%), which missed. In that order CCSD(T), which lacks that Ti case, is off by 6%, 16%, elevenfold, eightfold and 21%. Four more cases have no calculated rate. Nearly all the rates are of silanes and germanes, and none is of Mo, W, Ru, Rh or Ir, nor of an exchange between centres, a silylation, an addition to an oxo or a transfer of O.", "In 47 random cases with a rate, most of them small, a separate search from other random starts gave one over ten times higher in 1 (2%), by 300,000 times, and over ten times lower in 2.", "DFT refines only the potential's lowest saddle for a stage, unless that fails. "], "molecules": {"Ir(EtCp)(cod)": {"spin": "singlet", "reacting_bonds": ["Ir–C 2.21 Å, order 0.43; summed over that group's 5 donor atoms, 1.95"], "charges_e": ["Ir +0.19"], "dipole_D": 1.19, "symmetry_number": 1}, "Al(CH3)3": {"spin": "singlet", "reacting_bonds": ["Al–C 1.96 Å, order 1.05"], "dipole_D": 0.01, "symmetry_number": 6}, "Ir(CH3)(cod)": {"spin": "singlet", "reacting_bonds": ["Ir–C 2.07 Å, order 0.90"], "charges_e": ["Ir +0.25"], "dipole_D": 1.55, "symmetry_number": 1}, "Al(EtCp)(CH3)2": {"spin": "singlet", "reacting_bonds": ["Al–C 2.25 Å, order 0.43; summed over that group's 5 donor atoms, 1.87"], "charges_e": ["Al +0.48"], "dipole_D": 1.22, "symmetry_number": 1}}, "reaction_enthalpy_at_298_K_kJ_mol": {"ωB97M-V": 186.1, "PW6B95-D3(BJ)": 168.8, "PBE0-D3(BJ)": 174.4, "r²SCAN-D4": 162.3, "range": "23.8 kJ/mol, 14% of their mean size", "signs": "agree"}, "of_which_zero_point_kJ_mol": -0.6, "reaction_entropy_at_298_K_J_mol_K": 25.3, "ωB97M-V_reaction_free_energy_at_1_bar_kJ_mol": {"100 °C": 176.1, "200 °C": 172.6, "300 °C": 169.0, "400 °C": 165.3}, "paths": [{"whole_spin": "singlet", "tries": 92, "path": "The lowest found. A lower one may exist.", "stages": [{"saddle_between": "the reactants' complex and an intermediate with both the old and the new bonds, by descents in DFT", "imaginary_mode_cm-1": "104i", "enthalpy_over_the_free_reactants_at_298_K_kJ_mol": {"ωB97M-V": 96.8, "PW6B95-D3(BJ)": 88.1, "PBE0-D3(BJ)": 90.5, "r²SCAN-D4": 81.3, "range": "15.5 kJ/mol, 17% of their mean size", "signs": "agree"}, "of_which_zero_point_kJ_mol": 5.6, "entropy_at_298_K_J_mol_K": -209.9, "parting": ["Ir–C 2.18 Å, order 0.44; summed over that group's 5 donor atoms, 1.47", "Al–C 1.99 Å, order 0.90"], "forming": ["Ir–C 2.74 Å, order 0.21", "Al–C 2.29 Å, order 0.31; summed over that group's 5 donor atoms, 0.44"], "charge_on_the_first_reactants_atoms_e": 0.24, "structure_Å": "Ir 0.00 0.00 0.00; C 1.55 -3.77 0.34; H 1.31 -4.83 0.52; H 0.97 -3.44 -0.53; H 2.62 -3.71 0.07; C 1.25 -2.92 1.57; H 1.86 -3.27 2.42; H 0.20 -3.08 1.89; C 1.49 -1.45 1.37; C 2.00 -0.84 0.20; H 2.28 -1.35 -0.72; C 2.13 0.58 0.48; H 2.60 1.31 -0.18; C 2.05 0.73 1.92; H 2.24 1.66 2.47; C 1.65 -0.48 2.47; H 1.66 -0.75 3.53; C -1.24 -1.55 -0.73; H -1.07 -2.44 -0.12; C -2.05 -0.53 -0.13; H -2.42 -0.75 0.88; C -2.89 0.46 -0.92; H -3.30 1.18 -0.19; H -3.76 -0.05 -1.37; C -2.07 1.21 -1.97; H -2.46 2.23 -2.09; H -2.16 0.74 -2.96; C -0.59 1.27 -1.58; H -0.18 2.28 -1.46; C 0.35 0.27 -2.02; H 1.38 0.62 -2.20; C -0.01 -0.95 -2.85; H 0.89 -1.59 -2.90; H -0.23 -0.65 -3.90; C -1.17 -1.74 -2.24; H -2.13 -1.44 -2.69; H -1.05 -2.81 -2.47; Al -0.42 0.26 3.11; C 0.08 1.10 4.82; H 0.87 1.87 4.72; H -0.80 1.60 5.27; H 0.43 0.37 5.57; C -1.02 1.70 1.88; H -0.98 1.84 0.79; H -0.51 2.59 2.29; H -2.10 1.78 2.13; C -1.45 -1.41 3.33; H -1.63 -2.00 2.42; H -0.95 -2.07 4.06; H -2.44 -1.17 3.76"}, {"no_barrier": "On the potential the free products can fall together into an intermediate with both the old and the new bonds with no barrier. ωB97X-D3(BJ) single points at 18 places on that approach, from +8 to -157 kJ/mol over those molecules in their lowest spins, show none over 4 kJ/mol, though one between two of them wouldn't show, and that functional and basis tend to bind more than ωB97M-V does."}], "lowest_complexes_found": [{"what": "the reactants' complex", "enthalpy_over_the_free_reactants_at_298_K_kJ_mol": {"ωB97M-V": -37.6, "PW6B95-D3(BJ)": -39.3, "PBE0-D3(BJ)": -36.6, "r²SCAN-D4": -34.2, "range": "5.1 kJ/mol, 14% of their mean size", "signs": "agree"}, "entropy_at_298_K_J_mol_K": -184.4, "parting": ["Ir–C 2.20 Å, order 0.47; summed over that group's 5 donor atoms, 2.00", "Al–C 1.97 Å, order 1.05"], "forming": ["Ir–C 4.61 Å, order 0.00", "Al–C 4.81 Å, order 0.00"], "other_bonds_between_the_two": ["C–Al 2.62 Å, order 0.17"], "charge_on_the_first_reactants_atoms_e": 0.19}, {"what": "the products' complex", "enthalpy_over_the_free_reactants_at_298_K_kJ_mol": {"ωB97M-V": 22.0, "PW6B95-D3(BJ)": 7.1, "PBE0-D3(BJ)": 7.3, "r²SCAN-D4": -9.2, "range": "31.2 kJ/mol, 274% of their mean size", "signs": "differ"}, "entropy_at_298_K_J_mol_K": -198.9, "parting": ["Ir–C 2.30 Å, order 0.48; summed over that group's 5 donor atoms, 0.88", "Al–C 2.91 Å, order 0.07"], "forming": ["Ir–C 2.08 Å, order 1.04", "Al–C 2.20 Å, order 0.46; summed over that group's 5 donor atoms, 0.62"], "other_bonds_between_the_two": ["Ir–Al 2.46 Å, order 0.53"], "charge_on_the_first_reactants_atoms_e": 0.18}]}], "rates": {"°C": [100, 200, 300, 400], "log10_rate_constant_cm3_per_molecule_and_s": {"ωB97M-V": [-34.3, -28.7, -25.7, -24.1], "PW6B95-D3(BJ)": [-31.9, -27.1, -24.9, -23.4], "PBE0-D3(BJ)": [-32.7, -27.5, -25.1, -23.6], "r²SCAN-D4": [-31.0, -26.3, -24.2, -22.9], "range": [3.3, 2.4, 1.5, 1.2]}, "ωB97M-V_log10_chance_per_collision": [-24.8, -19.2, -16.3, -14.7], "ωB97M-V_limited_at_300_°C_by": "a saddle", "ωB97M-V_tunnelling_factor_at_the_highest_saddle": [1.0, 1.0, 1.0, 1.0]}, "run_times": ["search over shapes, conformers and spins, with the learned potential OrbMol-v2, 3 runs (25 to 37 atoms): 85 to 278 s each on 16 vCPUs (AMD EPYC, Intel Xeon).", "ωB97X-D3(BJ) relaxations and vibrations, and single points in four functionals, in PySCF (37 atoms): 11,325 s on 16 vCPUs (AMD EPYC).", "search over shapes, conformers and spins, with the learned potential OrbMol-v2 (13 atoms): 26 s on 4 vCPUs (AMD EPYC).", "ωB97X-D3(BJ) relaxations and vibrations, and single points in four functionals, in PySCF (13 atoms): 320 s on 4 vCPUs (AMD EPYC).", "ωB97X-D3(BJ) relaxations and vibrations, and single points in four functionals, in PySCF, 2 runs (25 atoms): 1,921 to 2,381 s each on 8 vCPUs (AMD EPYC).", "search for a reaction's path, with the learned potential OrbMol-v2 (50 atoms): 3,717 s on 16 vCPUs (AMD EPYC).", "ωB97X-D3(BJ) saddle search and vibrations, and single points in four functionals, in PySCF (50 atoms): 30,852 s on 32 vCPUs (AMD EPYC).", "ωB97X-D3(BJ) single points along a path, in PySCF (50 atoms): 3,037 s on 32 vCPUs (Intel Xeon).", "ωB97X-D3(BJ) relaxation of a complex, its vibrations, and single points in four functionals, in PySCF, 2 runs (50 atoms): 16,938 to 21,649 s each on 32 vCPUs (AMD EPYC)."]}